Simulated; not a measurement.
{"property": "how strain changes a point defect's energies", "host": "bixbyite Y2O3", "formula": "Y2O3", "defect": "F on a site of O paired with a vacancy of Y", "symbol": "F_O–v_Y", "method": "Plane-wave PAW DFT, in a supercell of 160 sites with one k-point away from Γ, Gaussian smearing of 0.01 eV and no symmetry, at 0 K and without vibrations, dispersion or spin–orbit coupling. Each charge starts from its own lowest site, structure and spin, which a search of many sites, rebonded shapes and random moves had found in r²SCAN and HSE06, without strain and with an older build. HSE06 relaxed the atoms to 0.005 eV/Å without strain, and to 0.01 at each strain of the series. DD-r²SCAN and r²SCAN each moved the atoms again, without strain. Each method has its own lattice and elastic constants, and its cutoff's middle is 510 eV in HSE06, 570 eV in DD-r²SCAN and 570 eV in r²SCAN. DD-r²SCAN is a dielectric-dependent global hybrid on r²SCAN, whose 26.7% of exact exchange is the inverse of r²SCAN's optical permittivity. Each relaxed cell was searched for lower electronic states. A strained one starts from the unstrained structure and magnetic order, so another form may come lower under strain. Dipoles come from the stress less the perfect supercell's, averaged over the defect's own symmetry. Charged formation energies have Kumagai and Oba's correction, with r²SCAN's static permittivity and its slope in the strain. Their dipoles take the band edge's own slope, in place of the program's estimated offset.", "known_error": "Against measurements, and as a share of their mean size, HSE06 missed the volumes of 12 dopants in Si, Ge, GaAs and diamond by 20% on average, the pressure shifts of 16 levels in Si, Ge, GaAs and InP by 19%, and the traceless dipoles of 6 defects in Si and diamond by 26%, with every clear sign right. Most of those levels' shifts are largely the band's own. No other host was checked, and so no oxide or nitride.", "definitions": "Strain and stress are positive in tension. The conventional cell's a lies along x and its b in the plane of x and y, and tensors are listed as xx, yy, zz, yz, xz and xy. The elastic dipole is minus the formation energy's slope in the strain, with the atoms' chemical potentials fixed. The relaxation volume is that energy's slope in the pressure, where 1 Å³ is 6.24 meV/GPa. It's the crystal's change of volume at a fixed number of sites. An atom's listed neighbours are only its nearest, and may leave out bonds that are over about a tenth longer. So these volumes and the series leave out the new site that a vacancy's atom may take elsewhere, which its formation volume and enthalpy would include. A charged defect's values depend on where its electrons go, and have the Fermi level tied to the valence band's top unless they name the conduction band. Where a strain splits either edge, dipoles and slopes take its mean, while the series takes the highest valence state and the lowest conduction one. Under biaxial strain the crystal is a film on the named plane with a free face, and under uniaxial stress a bar along the named direction with free sides, both by linear elasticity. Slopes are for the printed orientation under each equivalent plane or direction. The series takes at each sign the one that lowers the energy most, as if the defect could turn. The values hold only for the printed form and its copies under the host's symmetry. Any form on an unlike site or along an unlike bond wasn't strained, though it can lie close in energy and have slopes of the other sign.", "notes": ["By the search it can also take the charge +1 and +2, at which it wasn't strained."], "host_crystal": {"space_group": "Ia-3", "a_b_c_Å": {"HSE06": [10.587, 10.587, 10.587], "DD-r²SCAN": [10.566, 10.566, 10.566], "r²SCAN": [10.609, 10.609, 10.609]}, "volume_per_atom_Å3": {"HSE06": 14.83, "DD-r²SCAN": 14.75, "r²SCAN": 14.93}, "bulk_modulus_GPa": {"HSE06": 149, "DD-r²SCAN": 156, "r²SCAN": 149}, "elastic_constants_in_HSE06_GPa": {"C11": 226, "C12": 110, "C44": 76}, "band_gap_eV": {"HSE06": 5.69, "DD-r²SCAN": 6.87, "r²SCAN": 4.67}, "gap_under_pressure_meV_per_GPa": {"HSE06": 28.9, "DD-r²SCAN": 29.2, "r²SCAN": 27.2}, "dipole_to_add_per_unit_charge_for_the_conduction_band_in_HSE06_eV": [4.3, 4.3, 4.3, 0.0, 0.0, 0.0]}, "states": [{"charge": -2, "net_spin_μB": 0, "structure_in_HSE06": {"point_group_within_0.1_Å": "1", "in_words": "One F has 3 Y at 2.26 to 2.40 Å, and lies 0.25 Å from a site of O, which in the perfect crystal has 4 neighbours at a mean 2.28 Å. A site of Y, which in the perfect crystal has 6 neighbours at a mean 2.28 Å, is empty, with 1 F at 2.52 Å and 5 O at 2.61 to 2.63 Å from its middle. The host's other largest moves are O by 0.36 Å, O by 0.35 Å, O by 0.35 Å and O by 0.34 Å.", "nearest_atoms_Å": ["F 0.59 0.73 0.84", "Y 2.09 -0.85 1.46", "Y -0.65 2.33 1.85", "Y 1.74 1.93 -0.90", "O 0.95 -2.42 0.43", "O -2.29 -1.99 0.69", "O -1.86 -2.26 -2.55", "O 1.12 0.54 -2.36", "O -2.12 1.00 -2.10"]}, "Bader_charges_and_volumes_in_HSE06": "F -0.85 e and 16.2 Å³; the perfect host's O -1.49 e and 16.2 Å³; the perfect host's Y +2.23 e and 12.8 Å³", "elastic_dipole_eV": {"HSE06": [9.4, 10.3, 11.0, 2.6, -3.5, -3.6], "DD-r²SCAN": [9.4, 10.3, 11.0, 2.9, -3.8, -3.9], "r²SCAN": [8.7, 9.6, 10.2, 2.7, -3.5, -3.6]}, "relaxation_volume_Å3": {"HSE06": 11.0, "DD-r²SCAN": 10.5, "r²SCAN": 10.2}, "relaxation_volume_with_the_Fermi_level_at_the_conduction_band_Å3": {"HSE06": 1.7, "DD-r²SCAN": 1.2, "r²SCAN": 1.5}, "slopes_of_the_formation_energy": {"meV_per_%_of_biaxial_strain": {"(0 0 1)": {"HSE06": -89, "DD-r²SCAN": -87, "r²SCAN": -80}, "(0 1 0)": {"HSE06": -103, "DD-r²SCAN": -101, "r²SCAN": -93}, "(1 0 0)": {"HSE06": -121, "DD-r²SCAN": -119, "r²SCAN": -111}}, "meV_per_%_of_strain_under_uniaxial_stress": {"[1 1 0]": {"HSE06": 7, "DD-r²SCAN": 11, "r²SCAN": 11}, "[1 -1 0], [0 1 1]": {"HSE06": -79, "DD-r²SCAN": -82, "r²SCAN": -76}, "[1 0 -1]": {"HSE06": -83, "DD-r²SCAN": -86, "r²SCAN": -79}, "[1 0 1]": {"HSE06": 0, "DD-r²SCAN": 4, "r²SCAN": 5}, "[0 1 -1]": {"HSE06": -18, "DD-r²SCAN": -14, "r²SCAN": -13}}}}], "agreement_of_the_methods": "Each of the defect's volumes and slopes has 3 methods. Of the 9 that aren't close to zero, they agree on every sign, and their range is a median 10% of the largest size. With r²SCAN in a supercell of 320 sites with its own shape and k-point, the relaxation volume of the charge -2 is 10.3 Å³ against 10.2, which differs by 1% of the host's volume per atom. Its dipole's components change by up to 0.1 eV and its principal values by 0.2, of at most 16.0.", "series_in_HSE06": {"hydrostatic_pressure": {"volume_change_%": [-1.5, 0.0, 1.5], "pressure_GPa": [2.31, 0.0, -2.16], "band_gap_eV": [5.75, 5.685, 5.621], "charge_-2": {"change_in_formation_energy_meV": [146, 0, -158], "mean_distance_from_F_to_its_3_nearest_Y_Å": [2.295, 2.308, 2.32], "mean_distance_from_an_empty_site_of_Y_to_its_neighbours_Å": [2.57, 2.603, 2.634]}}, "biaxial_strain_on_(0 0 1)_unless_another_is_named": {"strain_%": [-2.0, -1.0, 0.0, 1.0, 2.0], "stress_GPa": [-4.82, -2.34, 0.0, 2.22, 4.31], "volume_change_per_unit_strain": 1.02, "band_gap_eV": [5.732, 5.714, 5.685, 5.617, 5.537], "rise_of_the_valence_top_beyond_its_mean_slope_meV": [33, 13, 0, 23, 56], "charge_-2": {"plane": ["(0 0 1)", "(0 0 1)", null, "(1 0 0)", "(1 0 0)"], "change_in_formation_energy_meV": [48, 46, 0, -182, -413], "mean_distance_from_F_to_its_3_nearest_Y_Å": [2.301, 2.304, 2.308, 2.32, 2.334], "mean_distance_from_an_empty_site_of_Y_to_its_neighbours_Å": [2.56, 2.581, 2.603, 2.625, 2.647]}}, "uniaxial_stress_along_[1 1 0]_unless_another_is_named": {"strain_%": [-1.0, 0.0, 1.0], "stress_GPa": [-1.86, 0.0, 1.8], "volume_change_per_unit_strain": 0.41, "band_gap_eV": [5.696, 5.685, 5.658], "rise_of_the_valence_top_beyond_its_mean_slope_meV": [5, 0, 8], "charge_-2": {"direction": ["[1 1 0]", null, "[1 0 -1]"], "change_in_formation_energy_meV": [-25, 0, -104], "mean_distance_from_F_to_its_3_nearest_Y_Å": [2.31, 2.308, 2.316], "mean_distance_from_an_empty_site_of_Y_to_its_neighbours_Å": [2.596, 2.603, 2.613]}}}, "run_times": ["HSE06 relaxation and search for lower states of the perfect supercell, in the DFT code (160 atoms): 39 s on one H200.", "HSE06 relaxation and search for lower states, in the DFT code (159 atoms): 40 s on one H200.", "HSE06 relaxations and searches for lower states under strain of the perfect supercell, in the DFT code, 4 runs (160 atoms): 63 to 134 s each on one H200.", "HSE06 relaxations and searches for lower states under strain of the perfect supercell, in the DFT code (160 atoms): 72 s on one H100.", "HSE06 relaxations and searches for lower states under strain, in the DFT code (159 atoms): 248 s on one H100.", "DD-r²SCAN relaxation and search for lower states of the perfect supercell, in the DFT code (160 atoms): 51 s on one H200.", "DD-r²SCAN relaxation and search for lower states, in the DFT code (159 atoms): 59 s on one H200.", "r²SCAN relaxation and search for lower states of the perfect supercell, in the DFT code (160 atoms): 117 s on 16 vCPUs (AMD EPYC).", "r²SCAN relaxation and search for lower states, in the DFT code (159 atoms): 340 s on 16 vCPUs (Intel Xeon).", "r²SCAN relaxation and search for lower states of the perfect supercell, in the DFT code (320 atoms): 580 s on 32 vCPUs (AMD EPYC).", "r²SCAN relaxation and search for lower states, in the DFT code (319 atoms): 358 s on 32 vCPUs (AMD EPYC)."]}